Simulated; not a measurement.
{"formula": "Ac3I2O10", "space_group": "I4/mmm", "property": "magnetic ground state among collinear orders", "method": {"name": "r²SCAN", "program": "dft", "known_error": "On oxides and halides that come out as metals without a U in our tests, it told rightly whether a magnet has a net moment or is an antiferromagnet in 25 of 44, and gave moments to 32 of 38 that have no magnetic order."}, "notes": ["The moments are spins alone, and a site's is that within a sphere whose radius is about 0.4 of its atom's shortest bond.", "A label such as O2 counts that element's sites, in the structure's order.", "The values with spin–orbit coupling rest on a further run, with no atom moved and the spins started along c. All the others leave it out.", "The polarisation is averaged over about 0.1 eV.", "Without a U, r²SCAN can turn an insulating oxide or halide with moments into a metal.", "r²SCAN can give a metal moments that are too large, or that the real one lacks, and can choose the wrong order."], "caution": "Some of these results are doubtful; see the notes after them.", "values": {"magnetic_order": "ferromagnetic", "kind_of_order_is_decided_in_this_method": false, "net_moment_μB_per_formula_unit": 0.83, "magnetisation_T": 0.042, "site_moments_μB": {"I": 0.04, "O2": 0.07}, "spin_polarisation_at_fermi_level_percent": 18, "with_spin_orbit": {"net_spin_moment_μB_per_formula_unit": 0.84}, "without_it_on_the_same_k_points": {"net_spin_moment_μB_per_formula_unit": 0.84}, "list_of_orders": [{"order": "parallel spins", "energy_meV_per_magnetic_atom": 0}, {"order": "no moments", "energy_meV_per_magnetic_atom": 2.4}]}, "structure": {"cell": {"a": 5.729, "c": 13.961}, "sites": [["Ac", "2a", 0, 0, 0], ["Ac", "4d", 0, 0.5, 0.25], ["I", "4e", 0, 0, 0.3923], ["O", "4e", 0, 0, 0.2584], ["O", "16m", 0.2409, 0.2409, 0.3817]], "relaxed_in": "r²SCAN", "starting_structure": "a guess, made by putting other elements into another crystal's structure, and relaxing or resizing it with learned potentials"}, "ground_state": {"method": "r²SCAN", "program": "dft", "energy_above_hull_meV_per_atom": 0}, "notes_on_the_results": {"notes": ["By their coarse meshes of k-points, the list's energies can be several meV off.", "The crystal's relaxation began in space group C2/m with 15 atoms in the primitive cell, and ended within 0.03 Å of the higher symmetry of space group I4/mmm.", "The magnetic order is undecided, since no order with opposed spins was tried. The values are for parallel spins.", "This is the lowest state found from two collinear starts. The list's distances and energies, per magnetic atom, are from rougher runs with fewer k-points, on the structure relaxed from parallel spins. With the two compared states relaxed and with the full k-points, the best other state lies 2.3 meV per magnetic atom higher. The atoms that count as magnetic here are all of the I and 4/5 of the O.", "It isn't a half-metal: the majority spin has a gap of 2.59 eV, but the Fermi level lies 0.07 eV below it."]}}